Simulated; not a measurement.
{"formula": "Rb3Fe2H9", "space_group": "P6_3/mmc", "property": "magnetic ground state among collinear orders", "method": {"name": "r²SCAN", "program": "dft", "known_error": "On insulators without a U in our tests, it told rightly whether a magnet has a net moment or is an antiferromagnet in 124 of 135, missed measured ordered moments by 0.4 μB on average, and gave an order to 9 of 22 that really have none. Its competing phases and elements may have used any of our builds. Put on one zero, their energies agreed within 0.13 meV per atom in nine of ten, but about one magnetic run in fifty ended in another state."}, "notes": ["The moments are spins alone, and a site's is that within a sphere whose radius is about 0.4 of its atom's shortest bond."], "caution": "Some of these results are doubtful; see the notes after them.", "values": {"magnetic_order": "antiferromagnetic", "kind_of_order_is_decided_in_this_method": false, "net_moment_μB_per_formula_unit": 0.0, "site_moments_μB": {"Fe": [0.89, -0.89]}, "list_of_orders_from_another_structure_or_filling": [{"order": "the ground state's order (spins opposed in none of the Fe–Fe pairs at 2.14 Å and 5/9 at 5.94 Å)", "energy_meV_per_magnetic_atom": -102}, {"order": "spins opposed in none of the Fe–Fe pairs at 2.14 Å and 2/3 at 5.94 Å", "energy_meV_per_magnetic_atom": -102}, {"order": "parallel spins", "energy_meV_per_magnetic_atom": 0}, {"order": "spins opposed in none of the Fe–Fe pairs at 2.14 Å and 1/3 at 5.94 Å", "energy_meV_per_magnetic_atom": 0.6}, {"order": "spins opposed in all of the Fe–Fe pairs at 2.14 Å and 5/9 at 5.94 Å", "energy_meV_per_magnetic_atom": 113}]}, "structure": {"cell": {"a": 5.94, "c": 13.989}, "sites": [["Rb", "2b", 0, 0, 0.25], ["Rb", "4f", "1/3", "2/3", 0.0835], ["Fe", "4f", "1/3", "2/3", 0.6738], ["H", "6h", 0.5379, 0.0758, 0.25], ["H", "12k", 0.2123, 0.4246, 0.607]], "relaxed_in": "r²SCAN", "starting_structure": "a guess, made by putting other elements into another crystal's structure, and relaxing or resizing it with learned potentials"}, "ground_state": {"method": "r²SCAN", "program": "dft", "energy_above_hull_meV_per_atom": 0}, "notes_on_the_results": {"notes": ["By their coarse meshes of k-points, the list's energies can be several meV off.", "The magnetic order is undecided, since the lowest states are too close to rank with confidence. One of them has a net moment of 2.0 μB per formula unit, and the values are for another. Spins are parallel out to 2.13 Å, and opposed in 5/9 of the Fe–Fe pairs at 5.94 Å and in 2/3 at 6.31 Å. The spins form (100) layers 1.7 to 3.4 Å apart, two up and two down.", "This is the lowest state found from 15 collinear starts. The list's distances and energies, per Fe, are from rougher runs with fewer k-points, on the structure to which parallel spins first relaxed. With the two compared states relaxed and with the full k-points, this state lies 0.2 meV per Fe below parallel spins. The list leaves out further states, from +113 up. In the list, the states at 0 and +0.6 are metals.", "Parallel spins gain 106 meV per Fe by a distortion that changes the crystal's symmetry, to which an opposed order led, and the comparison allows for that.", "In its magnetic order, a distortion shifts atoms by up to 0.06 Å, which is averaged out in the structure that is given.", "The list is from before parallel spins gained 106 meV per Fe, so its differences hold much of that gain, and aren't couplings of the spins.", "Without a U, the gap in r²SCAN of a compound with moments on an open d shell can be several times too narrow."]}}